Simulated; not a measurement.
{"material": "amorphous Ge₂₃Te₇₇", "family": "chalcogenide glasses", "design": {"Ge": 23, "As": 0, "Sb": 0, "Si": 0, "Ga": 0, "chalcogens": {"Te": 100}}, "nominal_atomic_percent": {"Ge": 23, "Te": 77.0}, "method": "One small cell of this glass, which a learned potential quenched from the melt. r²SCAN-D3 in the DFT code relaxed the atoms without spin, in a cell whose volume the potential had set, and HSE06 was run on the result. A gap lies between a cell's highest filled and lowest empty levels at Γ. The gap without tail states leaves about four orbitals per hundred atoms out of each band. The formation energy is from the elements' crystals, with no correction. The quench is many orders of magnitude faster than any real melt's, and the glass has no hydrogen or pores, so a deposited film may be denser or lighter. This composition may crystallise or unmix when it is really melted. In tests r²SCAN-D3 lowered the potential's resting cells by 20 to 75 meV/atom, so the potential's structures are approximate.", "check_against_measurements": "None of these values has been checked against measurements.", "atoms_in_the_cell": {"Ge": 18, "Te": 61}, "shows_crystalline_order": false, "formation_energy_ev_per_atom": 0.069, "r2scan_gap_ev": 0.506, "r2scan_gap_without_tail_states_ev": 0.905, "hse06_gap_ev": 0.809, "hse06_gap_without_tail_states_ev": 1.233, "relaxation": {"converged": true, "steps": 38, "energy_change_ev": -3.565, "largest_force_left_ev_per_angstrom": 0.023}, "structure_from_the_learned_potential": {"cubic_cell_side_angstrom": 14.121, "positions_angstrom": {"Ge": [[2.067, 9.727, 0.664], [1.379, 11.93, 12.452], [8.452, 1.894, 3.573], [10.245, 8.02, 11.035], [8.463, 1.479, 6.087], [5.137, 0.184, 5.162], [4.646, 1.543, 1.955], [12.432, 5.878, 8.763], [1.57, 0.461, 10.487], [8.834, 7.061, 7.01], [3.497, 3.832, 10.458], [8.334, 8.202, 3.393], [5.813, 8.911, 10.654], [9.765, 0.06, 9.129], [1.076, 2.223, 2.494], [3.201, 6.605, 12.312], [7.956, 10.602, 13.371], [7.644, 5.869, 3.75]], "Te": [[13.864, 4.411, 5.442], [3.931, 7.105, 4.54], [13.953, 11.167, 6.288], [6.154, 11.306, 9.636], [9.857, 11.693, 8.287], [12.622, 11.892, 8.703], [13.462, 8.484, 6.097], [6.483, 1.35, 0.08], [9.67, 4.252, 3.705], [0.992, 13.73, 2.62], [2.8, 2.893, 0.691], [12.797, 3.135, 1.925], [7.359, 13.198, 5.987], [7.766, 11.502, 1.718], [0.099, 1.852, 8.822], [1.376, 4.843, 11.643], [7.442, 1.056, 9.83], [10.848, 1.417, 7.167], [11.948, 4.154, 10.661], [1.686, 10.352, 3.188], [0.933, 0.448, 6.567], [10.293, 1.888, 12.803], [9.712, 7.722, 1.188], [0.807, 5.595, 7.752], [3.988, 1.316, 10.947], [10.81, 5.357, 6.794], [6.604, 5.922, 6.123], [3.651, 11.512, 13.695], [9.438, 14.061, 0.509], [6.954, 12.629, 12.045], [1.752, 12.017, 9.858], [10.618, 12.187, 4.545], [6.162, 9.572, 2.928], [5.939, 5.361, 1.824], [4.06, 13.258, 2.994], [9.479, 9.147, 5.546], [6.621, 8.411, 13.112], [11.394, 0.728, 3.934], [2.179, 3.409, 4.551], [1.08, 7.689, 3.84], [12.292, 13.712, 1.36], [11.429, 14.104, 11.126], [5.638, 2.648, 4.203], [10.63, 5.842, 12.452], [3.584, 0.015, 7.241], [11.93, 11.055, 2.397], [5.325, 5.173, 11.745], [7.048, 2.924, 7.82], [12.309, 8.359, 9.467], [3.458, 8.508, 6.912], [0.453, 0.24, 12.839], [7.766, 3.815, 0.396], [13.983, 10.022, 13.394], [12.219, 7.434, 2.406], [3.005, 7.286, 0.71], [3.591, 4.332, 7.931], [3.165, 8.528, 10.556], [10.369, 10.256, 12.437], [8.074, 7.508, 9.533], [13.537, 5.543, 0.802], [5.581, 10.195, 6.846]]}}, "structure_relaxed_by_dft": {"cubic_cell_side_angstrom": 14.121, "positions_angstrom": {"Ge": [[1.953, 9.655, 0.596], [1.101, 12.104, 12.609], [8.884, 1.635, 3.55], [9.385, 7.672, 11.065], [8.049, 2.155, 6.325], [5.028, 0.495, 5.101], [5.007, 1.617, 1.893], [11.822, 5.587, 8.878], [1.223, 0.73, 10.677], [9.297, 7.508, 6.961], [3.731, 3.705, 10.417], [8.854, 7.861, 2.874], [5.449, 9.313, 10.719], [9.534, 14.036, 9.338], [1.381, 2.312, 2.751], [3.045, 6.688, 11.892], [7.852, 10.746, 13.213], [8.064, 5.602, 3.344]], "Te": [[13.328, 4.454, 5.36], [4.633, 6.843, 4.271], [0.004, 10.625, 6.929], [5.811, 11.717, 9.735], [9.569, 11.624, 8.28], [12.396, 11.846, 8.935], [13.645, 8.036, 6.527], [6.621, 1.588, 13.981], [10.091, 4.029, 3.217], [1.159, 13.884, 3.35], [2.953, 2.633, 0.711], [13.074, 2.98, 2.01], [7.1, 13.788, 6.406], [8.218, 11.392, 1.596], [0.004, 1.982, 8.818], [1.41, 4.779, 11.085], [7.339, 1.136, 10.236], [10.44, 1.576, 7.491], [10.586, 4.084, 10.587], [2.025, 10.006, 3.163], [0.753, 0.377, 6.092], [10.583, 1.967, 12.944], [10.474, 8.217, 0.789], [0.233, 5.251, 7.872], [3.764, 1.187, 11.052], [10.443, 5.091, 6.722], [7.181, 6.054, 5.762], [3.397, 11.529, 13.67], [9.553, 0.314, 0.956], [6.662, 12.834, 12.154], [1.326, 12.302, 9.978], [10.474, 11.561, 4.958], [6.714, 9.337, 2.699], [6.323, 5.373, 1.396], [4.926, 13.329, 2.85], [10.546, 8.647, 4.767], [6.063, 8.856, 13.229], [11.236, 0.485, 4.732], [1.964, 4.009, 4.651], [1.812, 7.261, 3.65], [12.21, 13.777, 1.958], [11.336, 13.947, 11.24], [5.476, 2.93, 4.113], [10.51, 6.027, 12.993], [3.334, 13.901, 6.945], [12.091, 11.105, 2.636], [5.276, 5.302, 11.807], [7.201, 3.598, 8.718], [11.611, 8.08, 9.516], [3.671, 8.425, 6.348], [0.19, 0.359, 13.141], [8.162, 3.994, 13.838], [13.784, 10.152, 13.536], [12.899, 7.271, 2.227], [2.726, 7.148, 0.331], [4.54, 3.868, 7.909], [2.926, 8.723, 10.284], [10.008, 10.153, 11.94], [7.065, 7.998, 9.108], [13.864, 5.287, 0.657], [5.983, 9.665, 7.086]]}}, "run_times": ["a learned potential's quench at 0.5 K/ps in LAMMPS, 4 melts to a run, 4 runs (400 atoms): 5,427 to 5,471 s each on 4 vCPUs (AMD EPYC).", "a learned potential's quench of 6 small cells in LAMMPS (79 atoms): 268 s on 4 vCPUs (AMD EPYC).", "r²SCAN-D3 relaxation, 6 runs (79 to 81 atoms): 150 to 1,007 s each on 16 vCPUs (AMD EPYC, Intel Xeon).", "r²SCAN-D3 single point, 6 runs (79 to 81 atoms): 9 to 21 s each on 16 vCPUs (AMD EPYC).", "HSE06 single point, 6 runs (79 to 81 atoms): 32 to 57 s each on 16 vCPUs (AMD EPYC)."]}